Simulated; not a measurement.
{"formula": "Fr2Na2IrO4", "space_group": "C2/m", "property": "magnetic ground state among collinear orders", "method": {"name": "r²SCAN", "program": "dft", "known_error": "On insulators without a U in our tests, it told rightly whether a magnet has a net moment or is an antiferromagnet in 124 of 135, missed measured ordered moments by 0.4 μB on average, and gave an order to 9 of 22 that really have none."}, "notes": ["The moments are spins alone, and a site's is that within a sphere whose radius is about 0.4 of its atom's shortest bond. That holds only a third to three quarters of a 4d or 5d ion's spin.", "A label such as Ir1 counts that element's sites, in the structure's order.", "The values with spin–orbit coupling rest on a further run, with no atom moved and the spins started along c. All the others leave it out.", "Nearly all the compounds of Fr from which the hull is built are copies of like elements' compounds, so a missing competing phase is likelier than usual.", "With spin–orbit coupling a gap in r²SCAN is usually too narrow, so it needn't be nearer the real one than the gap without.", "The magnetic orders were compared without spin–orbit coupling, which is strong on Ir, and can change which is lowest."], "caution": "Some of these results are doubtful; see the notes after them.", "values": {"magnetic_order": "antiferromagnetic", "kind_of_order_is_decided_in_this_method": true, "net_moment_μB_per_formula_unit": 0.0, "site_moments_μB": {"Ir1": [1.19, -1.19], "Ir2": [1.17, -1.17], "O1": [0.28, -0.28], "O2": [0.26, -0.26], "O3": [0.26, -0.26]}, "with_spin_orbit": {"sizes_of_spin_moments_μB": {"Ir": 1.13, "O": 0.26}}, "without_it_on_the_same_k_points": {"sizes_of_spin_moments_μB": {"Ir": 1.18, "O": 0.27}}, "list_of_orders": [{"order": "the ground state's order (spins opposed in half of the Ir1–Ir2 pairs at 5.72 Å, all of the Ir1–Ir1 pairs at 5.98 Å and none of the Ir1–Ir2 pairs at 6.76 Å)", "energy_meV_per_magnetic_atom": -10.7}, {"order": "spins opposed in half of the Ir1–Ir2 pairs at 5.72 Å, all of the Ir1–Ir1 pairs at 5.98 Å and half of the Ir1–Ir2 pairs at 6.76 Å", "energy_meV_per_magnetic_atom": -10.4}, {"order": "spins opposed in half of the Ir1–Ir2 pairs at 5.72 Å, all of the Ir1–Ir1 pairs at 5.98 Å and all of the Ir1–Ir2 pairs at 6.76 Å", "energy_meV_per_magnetic_atom": -10.0}, {"order": "spins opposed in all of the Ir1–Ir2 pairs at 5.72 Å, none of the Ir1–Ir1 pairs at 5.98 Å and none of the Ir1–Ir2 pairs at 6.76 Å", "energy_meV_per_magnetic_atom": -3.9}, {"order": "parallel spins", "energy_meV_per_magnetic_atom": 0}]}, "structure": {"cell": {"a": 12.135, "b": 5.985, "c": 9.748, "beta": 104.57}, "sites": [["Fr", "4i", 0.1634, 0, 0.3623], ["Fr", "4i", 0.1717, 0, 0.7448], ["Na", "4i", 0.2842, 0, 0.0757], ["Na", "4i", 0.476, 0, 0.8443], ["Ir", "2a", 0, 0, 0], ["Ir", "2d", 0, 0.5, 0.5], ["O", "4i", 0.3781, 0, 0.592], ["O", "4i", 0.3961, 0, 0.3142], ["O", "8j", 0.1151, 0.227, 0.0256]], "relaxed_in": "r²SCAN", "starting_structure": "a guess, made by putting other elements into another crystal's structure, with its cell estimated from like compounds, by learned potentials and a fit to DFT's volumes"}, "ground_state": {"method": "r²SCAN", "program": "dft", "energy_above_hull_meV_per_atom": 6}, "notes_on_the_results": {"notes": ["By their coarse meshes of k-points, the list's energies can be several meV off.", "Spins are opposed in half of the Ir1–Ir2 pairs at 5.72 Å and in all of the Ir1–Ir1 pairs at 5.98 Å. The spins form alternating (1 1 −1) layers, 4.9 Å apart.", "This is the lowest state found from ten collinear starts. The list's distances and energies, per Ir, are from rougher runs with fewer k-points, on the structure relaxed from parallel spins. With the full k-points, and relaxed only where that promised a gain, this state lies 10.7 meV per Ir below parallel spins. Relaxing this order promised next to no gain, so its structure is the one to which the parallel start relaxed. The list leaves out further states, from −2.4 up.", "The ground state's band edges weren't searched for again with spin–orbit coupling, so its gap with that may be too wide.", "Without a U, the gap in r²SCAN of a compound with moments on an open d shell can be several times too narrow."]}}